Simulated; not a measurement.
{"material": "Ia-3 Dy₂O₃(110) on Fd-3m Si(110)", "family": "junctions of semiconductors and insulators", "design": {"substrate": "Si", "film": "Dy2O3", "fit": 1}, "method": "One abrupt interface between two stoichiometric slabs in vacuum, at 0 K, with the film strained to the substrate. Indices are on the axes of each space group's standard setting. Each crystal was relaxed beforehand in r²SCAN+rVV10 in VASP. The learned potential PET-MAD ranked its faces and endings, and with D3 chose the arrangement, and but for magnetic metals and some other magnets set the film's thinning and inner displacements and each slab's far face, which DFT holds as they are. r²SCAN+rVV10 in our DFT code (PAW, 480 eV, dipole correction) relaxed up to 6 Å on each side of the interface, and the same atoms of each slab alone, for up to three pairs of endings. The values are those of the pair with the highest work of separation less the cost of its two cuts, which is the potential's less what the bare slabs gain in DFT. Band edges are those of the unstrained bulk crystals in HSE06, plus any spin–orbit shift from r²SCAN in VASP, lined up by the atoms' potentials in each slab's middle, and followed to the interface along any field there.", "check_against_measurements": {"summary": "The valence offsets were compared with published measurements on 103 pairs, whatever face was measured, and the conduction offsets on 40, many of them derived from measured gaps. They were 0.91 and 0.93 eV off (root mean square). Half of the valence offsets were within 0.38 eV, but 19 missed by over 1 eV, and the worst by 3.9 eV. Sorted afterwards, those with a face that is said to be made neutral by a partly filled plane, or with a warning of a field, did no better than predicting no change, and those with a gap of over 6 eV were about 1.2 eV off. The work and the dipole are unchecked. About a fifth of the library was added after this comparison: most of its magnets, ordered alloys and semimetals, every crystal of over 24 atoms, and those with Pr, Nd or a noble gas.", "properties": {"valence offset": {"bar": "missed, with a mean error in a change of 0.92 eV, against a bar of 0.35 and 1.76 for predicting no change", "least_change_taken_as_resolved": "0.95 eV"}, "conduction offset": {"bar": "missed, with a mean error in a change of 0.70 eV, against a bar of 0.35 and 1.42 for predicting no change", "least_change_taken_as_resolved": "0.95 eV"}}}, "known_limit": "Where our DFT code holds a lanthanide's 4f shell in the core, it uses pslibrary's PAW files with an added f projector. That projector was set by agreement with VASP, so a repeat in VASP isn't wholly independent. Our DFT code often warns that a k-mesh, which is shifted off Γ, lacks the crystal's symmetry. For 107 bulk crystals with that warning, the HSE06 gaps were within 0.1 eV of VASP's. Its effect on the slabs is untested.", "warnings": ["The 4f electrons of Dy are held in the core, as for a trivalent atom, by pslibrary's PAW files with an added f projector that was set by agreement with VASP.", "Only those faces of Dy₂O₃ that have small cells were tried, so it may have one of lower energy.", "Nothing tests how far the two crystals would react in time, or whether this interface could be grown. Other faces, endings or oxygen contents can give very different values."], "caution": "Some of these results are doubtful; see the notes after them.", "substrate": {"formula": "Si", "space_group": "Fd-3m", "lattice_lengths_A": [5.431, 5.431, 5.431], "face": "(110)", "cells_in_the_ending": 1, "outer_planes_before_relaxing": "Si₂, Si₂ at 1.9 Å", "hse06_gap_eV": 1.12, "r2scan_rvv10_gap_without_spin_orbit_coupling_eV": 0.72, "spin_orbit_coupling_included": false, "bare_ionisation_energy_eV": 5.53, "bare_electron_affinity_eV": 4.42}, "film": {"formula": "Dy2O3", "space_group": "Ia-3", "lattice_lengths_A": [10.57, 10.57, 10.57], "face": "(110)", "cells_in_the_ending": 1, "outer_planes_before_relaxing": "Dy₃O₃, DyO₃ at 0.4 Å, DyO₃ at 1.9 Å, Dy₃O₂ at 2.2 Å", "on_the_relaxed_bare_face": "each element's outermost atom lies at a depth of 0.0 Å for O and 0.1 Å for Dy", "note": "The lattice lengths are the unstrained crystal's, and the bare levels the strained film's.", "hse06_gap_eV": 5.49, "r2scan_rvv10_gap_without_spin_orbit_coupling_eV": 4.43, "spin_orbit_coupling_included": true, "bare_ionisation_energy_eV": 5.93, "bare_electron_affinity_eV": 0.44}, "fit": "1 cell of Dy₂O₃(110) on 4 of Si(110), with [1-11] along [1-1-1], in 83.4 Å² and 204 atoms; the film is strained by +2.8% and +2.8% in the plane and −2.1% along its normal", "values": {"valence_offset_eV": -3.74, "conduction_offset_eV": 0.63, "work_of_separation_J_per_m2": 2.07, "shortest_distance_across_A": 1.71, "interface_dipole_eV": -3.35, "alignment": "straddling (type I), with the lower conduction edge in Si and the higher valence edge in Si"}, "standard_errors": {"work_of_separation_J_per_m2": 0.03, "valence_offset_eV": 0.31, "conduction_offset_eV": 0.31, "interface_dipole_eV": 0.4, "shortest_distance_across_A": 0.01}, "definitions": {"valence_offset_eV": "The film's valence edge less the substrate's.", "conduction_offset_eV": "The film's conduction edge less the substrate's.", "work_of_separation_J_per_m2": "The energy to part the interface into two relaxed slabs, with the film still strained.", "shortest_distance_across_A": "The shortest distance between an atom of the substrate and one of the film.", "interface_dipole_eV": "How far joining raises the film's levels against the substrate's, from where a common vacuum level puts them.", "standard_errors": "Rough allowances for tied endings, a field in a slab, charge in r²SCAN's bands or a semimetal's gap on the k-mesh. They aren't statistical, and leave out the method's own error."}, "search": ["the learned potential PET-MAD, with D3's dispersion, relaxed 32 placings of 2 pairs of endings, and has a work of separation of 2.10 J/m² for this one", "Si ends, before relaxing and in one cell of its face, in Si₂, Si₂ at 1.9 Å", "Dy₂O₃ ends, before relaxing and in one cell of its face, in Dy₃O₃, DyO₃ at 0.4 Å, DyO₃ at 1.9 Å, Dy₃O₂ at 2.2 Å", "the far face of Si, away from the interface, is capped with hydrogen, which the count of atoms includes", "the potential has no spin, and was given Y in place of Dy"], "other_endings": ["in the same DFT with Dy₂O₃ ending in DyO₃, Dy₃O₂ at 0.4 Å, O at 0.6 Å, Dy₃O₃ at 2.1 Å, which ranks 0.06 J/m² behind: valence offset −3.12 eV, conduction offset +1.25 eV, dipole −2.55 eV and work of separation 2.01 J/m², with a bare ionisation energy of 6.11 eV for Dy₂O₃ and O–Si nearest across (its joined cell's furthest atom, of O, moved 0.51 Å; less sure, for states deep in a bare slab's gap)", "another pair of endings ties with the first, in this ranking or in the potential's alone, so its values could have come first"], "bonding": "shortest distance across 1.71 Å (O–Si, the film's atom first); contacts within 1.17 times their covalent radii and 0.7 Å of both atoms' shortest: O–Si 4.8 per nm² at 1.71–1.78 Å, Dy–Si 6.0 per nm² at 2.83–3.45 Å", "structure": {"cell_A": [[7.681, 5.431, 0.0], [-7.681, 5.431, 0.0], [0.0, 0.0, 56.0]], "symbols": "Si Si Si Si Si Si Si Si Si Si Si Si Si Si Si Si Si Si Si Si Si Si Si Si H H Si Si Si Si Si Si Si Si Si Si Si Si Si Si Si Si Si Si Si Si Si Si Si Si H H Si Si Si Si Si Si Si Si Si Si Si Si Si Si Si Si Si Si Si Si Si Si Si Si H H Si Si Si Si Si Si Si Si Si Si Si Si Si Si Si Si Si Si Si Si Si Si Si Si H H O Dy O O Dy Dy O O Dy O Dy O O O Dy Dy O O O Dy O Dy O O Dy Dy O O Dy O Dy O O O Dy Dy O O O Dy O Dy O O Dy Dy O O Dy O Dy O O O Dy Dy O O O Dy O Dy O O Dy Dy O O Dy O Dy O O O Dy Dy O O O Dy O Dy O O Dy Dy O O Dy O Dy O O O Dy Dy O O O Dy", "substrate_atoms": 104, "positions_from_the_learned_potential_A": [[-3.83, 6.79, 8.76], [-1.91, 5.45, 8.76], [-1.91, 9.51, 10.66], [3.85, 2.72, 10.66], [-3.84, 6.79, 12.58], [-1.92, 5.44, 12.58], [-1.92, 9.5, 14.49], [-3.84, 8.15, 14.49], [-3.84, 6.79, 16.41], [-1.92, 5.43, 16.41], [5.76, 4.07, 18.33], [3.84, 2.72, 18.33], [-3.84, 6.79, 20.25], [-1.92, 5.43, 20.25], [-1.92, 9.5, 22.17], [-3.84, 8.15, 22.17], [-3.84, 6.79, 24.09], [-1.92, 5.43, 24.09], [-1.92, 9.5, 26.02], [3.84, 2.72, 25.99], [-3.81, 6.76, 27.86], [-1.89, 5.41, 28.04], [5.67, 4.1, 29.81], [-3.82, 8.08, 29.76], [-3.83, 7.65, 7.55], [-1.91, 4.58, 7.55], [0.01, 1.35, 8.76], [-5.75, 5.45, 8.76], [1.93, 4.08, 10.66], [0.01, 2.72, 10.66], [0.0, 1.36, 12.58], [-5.76, 5.44, 12.58], [1.92, 4.07, 14.49], [-0.0, 2.72, 14.49], [-0.0, 1.36, 16.41], [-5.76, 5.43, 16.41], [1.92, 4.07, 18.33], [-0.0, 2.72, 18.33], [0.0, 1.36, 20.25], [-5.76, 5.43, 20.25], [1.92, 4.07, 22.17], [0.0, 2.72, 22.17], [0.0, 1.36, 24.09], [-5.76, 5.43, 24.09], [1.91, 4.08, 26.04], [-0.0, 2.72, 25.98], [0.0, 1.33, 27.85], [-5.74, 5.43, 27.97], [1.91, 3.89, 29.8], [0.02, 2.53, 29.81], [0.01, 2.22, 7.55], [-5.75, 4.58, 7.55], [0.01, 6.79, 8.76], [1.93, 5.45, 8.76], [-5.75, 4.08, 10.66], [0.01, 8.15, 10.66], [0.0, 6.79, 12.58], [1.92, 5.44, 12.58], [1.92, 9.5, 14.49], [-0.0, 8.15, 14.49], [0.0, 6.79, 16.41], [1.92, 5.43, 16.41], [-5.76, 4.07, 18.33], [-0.0, 8.15, 18.33], [0.0, 6.79, 20.25], [1.92, 5.43, 20.25], [1.92, 9.5, 22.17], [0.0, 8.15, 22.17], [0.0, 6.79, 24.09], [1.92, 5.43, 24.09], [-5.77, 4.08, 26.04], [-0.01, 8.14, 26.0], [-0.01, 6.85, 27.96], [1.89, 5.44, 27.98], [1.98, 9.44, 29.88], [-0.05, 8.23, 29.86], [0.01, 7.65, 7.55], [1.93, 4.58, 7.55], [3.85, 6.79, 8.76], [5.77, 5.45, 8.76], [-1.91, 4.08, 10.66], [-3.83, 2.72, 10.66], [3.84, 6.79, 12.58], [5.76, 5.44, 12.58], [-1.92, 4.07, 14.49], [3.84, 8.15, 14.49], [3.84, 6.79, 16.41], [5.76, 5.43, 16.41], [-1.92, 4.07, 18.33], [-3.84, 2.72, 18.33], [3.84, 6.79, 20.25], [5.76, 5.43, 20.25], [-1.92, 4.07, 22.17], [-3.84, 2.72, 22.17], [3.84, 6.79, 24.09], [5.76, 5.43, 24.09], [-1.91, 4.09, 26.06], [-3.85, 2.74, 25.97], [3.8, 6.8, 27.83], [5.72, 5.47, 27.9], [-1.92, 3.81, 29.87], [3.82, 8.01, 29.78], [3.85, 7.65, 7.55], [5.77, 4.58, 7.55], [3.62, 4.78, 48.45], [-1.62, 3.4, 48.24], [0.01, 4.85, 48.39], [-0.22, 9.55, 48.21], [1.87, 3.51, 48.08], [1.84, 8.88, 48.06], [3.93, 8.02, 48.16], [-4.13, 7.47, 47.87], [-2.36, 8.93, 47.92], [-0.03, 2.06, 47.86], [3.55, 6.21, 46.78], [-5.6, 4.95, 46.58], [-2.07, 4.54, 46.5], [1.55, 7.47, 46.5], [-0.1, 5.83, 46.41], [-0.1, 0.32, 46.5], [-1.7, 7.44, 46.28], [1.91, 4.59, 46.2], [5.42, 4.97, 46.25], [-3.67, 6.19, 46.18], [-0.2, 1.99, 44.87], [2.12, 8.88, 44.74], [3.93, 7.38, 44.8], [-4.09, 7.8, 44.62], [-2.0, 8.86, 44.54], [-2.0, 3.42, 44.53], [0.08, 9.91, 44.48], [-0.26, 4.9, 44.31], [1.56, 3.4, 44.32], [-3.85, 4.83, 44.23], [-0.35, 0.7, 42.94], [-1.76, 7.3, 42.89], [1.76, 7.74, 42.88], [5.35, 4.82, 42.77], [3.76, 6.46, 42.72], [-3.92, 6.5, 42.72], [2.16, 4.83, 42.66], [-1.93, 2.3, 42.55], [1.58, 1.87, 42.55], [0.18, 6.14, 42.5], [-4.03, 4.83, 41.2], [-1.74, 8.83, 41.11], [0.09, 10.33, 41.12], [-0.25, 4.48, 40.98], [1.84, 8.85, 40.89], [1.84, 3.42, 40.89], [-3.77, 7.79, 40.79], [3.58, 7.37, 40.66], [-2.27, 3.44, 40.66], [0.02, 7.44, 40.57], [-4.19, 6.13, 39.28], [2.09, 4.96, 39.23], [5.6, 4.53, 39.22], [1.51, 2.01, 39.11], [-0.09, 0.37, 39.06], [-0.09, 5.77, 39.06], [-1.68, 2.01, 39.0], [-5.77, 4.53, 38.89], [-2.25, 4.96, 38.89], [4.02, 6.13, 38.83], [-0.19, 7.44, 37.54], [2.1, 3.44, 37.45], [-3.75, 7.37, 37.46], [3.6, 7.78, 37.32], [-2.0, 3.42, 37.23], [-2.0, 8.85, 37.23], [0.07, 4.48, 37.13], [-0.26, 10.33, 37.0], [1.57, 8.82, 37.0], [3.86, 4.83, 36.91], [-0.34, 6.12, 35.59], [-1.73, 1.88, 35.51], [1.74, 2.32, 35.53], [-2.31, 4.81, 35.38], [-3.92, 6.43, 35.45], [3.77, 6.49, 35.43], [-5.52, 4.82, 35.31], [-1.96, 7.76, 35.25], [1.62, 7.31, 35.26], [0.2, 0.68, 35.2], [3.69, 4.78, 33.79], [-1.69, 3.33, 33.76], [0.1, 4.77, 33.76], [-0.2, 9.89, 33.58], [1.84, 3.35, 33.52], [1.87, 8.76, 33.57], [3.99, 7.82, 33.48], [-4.24, 7.23, 33.36], [-2.21, 8.79, 33.35], [0.04, 1.89, 33.22], [3.5, 6.15, 32.01], [-5.61, 4.82, 31.46], [-1.94, 4.44, 31.48], [1.6, 7.06, 32.37], [-0.02, 5.87, 31.75], [-0.03, 0.29, 31.75], [-1.73, 6.95, 32.43], [1.93, 4.55, 31.37], [5.56, 4.93, 31.34], [-3.56, 6.05, 31.72]], "relaxed_positions_A": [[-3.83, 6.79, 8.76], [-1.91, 5.45, 8.76], [-1.91, 9.51, 10.66], [3.85, 2.72, 10.66], [-3.84, 6.79, 12.58], [-1.92, 5.44, 12.58], [-1.92, 9.5, 14.49], [-3.84, 8.15, 14.49], [-3.84, 6.79, 16.41], [-1.92, 5.43, 16.41], [5.76, 4.07, 18.33], [3.84, 2.72, 18.33], [-3.84, 6.79, 20.25], [-1.92, 5.43, 20.25], [-1.92, 9.5, 22.17], [-3.84, 8.15, 22.17], [-3.84, 6.79, 24.09], [-1.92, 5.43, 24.09], [-1.92, 9.5, 26.02], [3.84, 2.72, 25.99], [-3.8, 6.75, 27.87], [-1.88, 5.41, 28.07], [5.69, 4.11, 29.81], [-3.8, 8.08, 29.77], [-3.83, 7.65, 7.55], [-1.91, 4.58, 7.55], [0.01, 1.35, 8.76], [-5.75, 5.45, 8.76], [1.93, 4.08, 10.66], [0.01, 2.72, 10.66], [0.0, 1.36, 12.58], [-5.76, 5.44, 12.58], [1.92, 4.07, 14.49], [0.0, 2.72, 14.49], [0.0, 1.36, 16.41], [-5.76, 5.43, 16.41], [1.92, 4.07, 18.33], [0.0, 2.72, 18.33], [0.0, 1.36, 20.25], [-5.76, 5.43, 20.25], [1.92, 4.07, 22.17], [0.0, 2.72, 22.17], [0.0, 1.36, 24.09], [-5.76, 5.43, 24.09], [1.91, 4.09, 26.04], [0.0, 2.73, 25.97], [0.01, 1.34, 27.84], [-5.74, 5.43, 27.99], [1.93, 3.88, 29.81], [0.04, 2.53, 29.81], [0.01, 2.22, 7.55], [-5.75, 4.58, 7.55], [0.01, 6.79, 8.76], [1.93, 5.45, 8.76], [-5.75, 4.08, 10.66], [0.01, 8.15, 10.66], [0.0, 6.79, 12.58], [1.92, 5.44, 12.58], [1.92, 9.5, 14.49], [0.0, 8.15, 14.49], [0.0, 6.79, 16.41], [1.92, 5.43, 16.41], [-5.76, 4.07, 18.33], [0.0, 8.15, 18.33], [0.0, 6.79, 20.25], [1.92, 5.43, 20.25], [1.92, 9.5, 22.17], [0.0, 8.15, 22.17], [0.0, 6.79, 24.09], [1.92, 5.43, 24.09], [-5.76, 4.08, 26.03], [0.0, 8.14, 26.01], [-0.01, 6.86, 27.98], [1.89, 5.44, 28.0], [1.98, 9.44, 29.89], [-0.04, 8.22, 29.91], [0.01, 7.65, 7.55], [1.93, 4.58, 7.55], [3.85, 6.79, 8.76], [5.77, 5.45, 8.76], [-1.91, 4.08, 10.66], [-3.83, 2.72, 10.66], [3.84, 6.79, 12.58], [5.76, 5.44, 12.58], [-1.92, 4.07, 14.49], [3.84, 8.15, 14.49], [3.84, 6.79, 16.41], [5.76, 5.43, 16.41], [-1.92, 4.07, 18.33], [-3.84, 2.72, 18.33], [3.84, 6.79, 20.25], [5.76, 5.43, 20.25], [-1.92, 4.07, 22.17], [-3.84, 2.72, 22.17], [3.84, 6.79, 24.09], [5.76, 5.43, 24.09], [-1.9, 4.09, 26.06], [-3.84, 2.75, 25.97], [3.8, 6.79, 27.83], [5.73, 5.48, 27.91], [-1.91, 3.8, 29.89], [3.82, 8.0, 29.79], [3.85, 7.65, 7.55], [5.77, 4.58, 7.55], [3.61, 4.78, 48.39], [-1.64, 3.4, 48.18], [-0.0, 4.86, 48.32], [-0.24, 9.56, 48.14], [1.85, 3.51, 48.01], [1.82, 8.89, 48.0], [3.91, 8.02, 48.09], [-4.15, 7.48, 47.81], [-2.38, 8.93, 47.86], [-0.05, 2.06, 47.79], [3.53, 6.22, 46.71], [-5.61, 4.96, 46.52], [-2.08, 4.54, 46.44], [1.53, 7.47, 46.43], [-0.11, 5.84, 46.34], [-0.11, 0.32, 46.43], [-1.72, 7.44, 46.22], [1.9, 4.59, 46.13], [5.41, 4.97, 46.19], [-3.68, 6.2, 46.12], [-0.21, 1.99, 44.81], [2.11, 8.89, 44.68], [3.92, 7.38, 44.73], [-4.1, 7.81, 44.55], [-2.01, 8.86, 44.48], [-2.02, 3.42, 44.46], [0.06, 9.92, 44.41], [-0.28, 4.91, 44.24], [1.55, 3.4, 44.26], [-3.86, 4.84, 44.16], [-0.36, 0.71, 42.87], [-1.77, 7.31, 42.82], [1.75, 7.74, 42.82], [5.34, 4.83, 42.71], [3.74, 6.47, 42.65], [-3.94, 6.51, 42.65], [2.15, 4.83, 42.6], [-1.95, 2.31, 42.49], [1.57, 1.88, 42.48], [0.16, 6.14, 42.43], [-4.05, 4.83, 41.13], [-1.75, 8.83, 41.05], [0.08, 10.33, 41.05], [-0.26, 4.49, 40.92], [1.82, 8.85, 40.82], [1.82, 3.43, 40.82], [-3.78, 7.79, 40.73], [3.57, 7.37, 40.59], [-2.28, 3.44, 40.6], [0.01, 7.44, 40.51], [-4.2, 6.13, 39.21], [2.07, 4.97, 39.16], [5.59, 4.53, 39.16], [1.49, 2.01, 39.05], [-0.1, 0.38, 38.99], [-0.1, 5.77, 38.99], [-1.69, 2.01, 38.94], [-5.79, 4.54, 38.83], [-2.27, 4.97, 38.82], [4.0, 6.14, 38.77], [-0.21, 7.44, 37.47], [2.09, 3.45, 37.39], [-3.76, 7.37, 37.39], [3.58, 7.79, 37.26], [-2.02, 3.42, 37.16], [-2.02, 8.85, 37.16], [0.06, 4.49, 37.07], [-0.28, 10.34, 36.93], [1.56, 8.83, 36.94], [3.85, 4.83, 36.85], [-0.36, 6.13, 35.49], [-1.74, 1.88, 35.48], [1.74, 2.31, 35.49], [-2.33, 4.81, 35.35], [-3.93, 6.44, 35.37], [3.75, 6.5, 35.35], [-5.53, 4.82, 35.29], [-1.98, 7.77, 35.21], [1.61, 7.31, 35.22], [0.2, 0.68, 35.13], [3.7, 4.76, 33.77], [-1.69, 3.34, 33.7], [0.11, 4.75, 33.75], [-0.2, 9.9, 33.56], [1.84, 3.35, 33.47], [1.88, 8.77, 33.51], [3.98, 7.81, 33.45], [-4.26, 7.22, 33.3], [-2.2, 8.78, 33.28], [0.02, 1.89, 33.18], [3.49, 6.14, 31.98], [-5.62, 4.82, 31.47], [-1.94, 4.4, 31.5], [1.59, 7.01, 32.4], [-0.03, 5.85, 31.7], [-0.03, 0.3, 31.7], [-1.73, 6.85, 32.52], [1.94, 4.54, 31.39], [5.57, 4.94, 31.34], [-3.56, 6.01, 31.69]], "largest_force_eV_per_A": 0.059}, "notes_on_the_results": {"warnings": ["Alone, the slab of Si has states deep in its gap, as a face that isn't fully reconstructed does. Its bare levels, the dipole and the work may therefore be far from a real surface's, and so may the line-up where the crystals hardly bond."]}, "run_times": ["structure search with the learned potential PET-MAD and D3 (204 atoms): 564 s on 16 vCPUs (AMD EPYC).", "r²SCAN+rVV10 potentials and edges of a bulk crystal in our DFT code, 2 runs (2 to 40 atoms): 5 to 9 s each on 16 vCPUs (AMD EPYC, Intel Xeon).", "HSE06 band edges of a bulk crystal in our DFT code (2 atoms): 6 s on 16 vCPUs (Intel Xeon).", "HSE06 band edges of a bulk crystal in our DFT code (40 atoms): 116 s on 60 vCPUs (AMD EPYC).", "r²SCAN+rVV10 relaxation of a slab in our DFT code, 5 runs (100 to 204 atoms): 59 to 881 s each on 16 vCPUs (AMD EPYC, Intel Xeon).", "r²SCAN+rVV10 single point of a slab in our DFT code, 5 runs (100 to 204 atoms): 68 to 683 s each on 16 vCPUs (AMD EPYC, Intel Xeon)."]}